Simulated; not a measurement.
{"material": "Imm2 Cu₂GeTe₃(010) on Pnma ScAlO₃(001)", "family": "metals on semiconductors and insulators", "design": {"substrate": "ScAlO3", "film": "Cu2GeTe3", "fit": 1}, "method": "One abrupt interface between two stoichiometric slabs in vacuum, at 0 K, with the film strained to the substrate. Indices are on the axes of each space group's standard setting. Each crystal was relaxed beforehand in r²SCAN+rVV10 in VASP. The learned potential PET-MAD ranked its faces and endings, and with D3 chose the arrangement, and but for magnetic metals and some other magnets set the film's thinning and inner displacements and each slab's far face, which DFT holds as they are. r²SCAN+rVV10 in our DFT code (PAW, 480 eV, dipole correction) relaxed up to 6 Å on each side of the interface, and the same atoms of each slab alone, for up to three pairs of endings. The values are those of the pair with the highest work of separation less the cost of its two cuts, which is the potential's less what the bare slabs gain in DFT. Band edges are those of the unstrained bulk crystals in HSE06, plus any spin–orbit shift from r²SCAN in VASP, lined up by the atoms' potentials in each slab's middle, and followed to the interface along any field there.", "check_against_measurements": {"summary": "The barriers were compared with published measurements on 249 pairs, whatever face was measured and with a pair's two barriers related by its measured gap, and were 0.45 eV off for electrons and 0.53 for holes (root mean square), with the largest misses on wide gaps. Their differences between two substrates under one metal beat predicting none, though for electrons only narrowly without the gaps of over 5 eV, but those between two metals on one substrate didn't: they were 0.44 eV off against 0.38, though 70% of those measured at 0.2 eV or more had the right sign. The works were compared with those of 62 pairs, mostly from liquid drops on ceramics or glass and then raised by 28% (the median by which the solid metals' calculated surface energies exceed their liquids' measured surface tensions), and were 0.76 J/m² too high on average, most of all on nitrides, SiC and diamond, and their differences were worse than predicting none (1.04 against 0.54 J/m²). The dipole is unchecked. Where two metals' barriers were calculated to differ by 0.65 eV or more, the measured difference was typically a third of that, so a ranking of metals is the calculation's, and may not hold in real contacts. The 25 electron barriers that were calculated at 0.6 eV or less, with 1.5 eV or more for holes, were 0.5 eV too low on average. About a fifth of the library was added after this comparison: most of its magnets, ordered alloys and semimetals, every crystal of over 24 atoms, and those with Pr, Nd or a noble gas. Eleven electron barriers with those metals, seven of them Cr's, were then 0.77 eV off, or 0.43 without Cr on BN, which was 2.2 eV too low. Three more were stopped unfinished.", "properties": {"electron barrier": {"bar": "missed, with an error in a change of substrate of 0.63 eV, against a bar of 0.40 and 1.31 for predicting no change", "least_change_taken_as_resolved": "0.65 eV"}, "hole barrier": {"bar": "missed, with an error in a change of substrate of 0.80 eV, against a bar of 0.40 and 1.71 for predicting no change", "least_change_taken_as_resolved": "0.8 eV"}}, "failed": {"a barrier's change between two metals on one substrate": "an error of 0.44 eV, against a bar of 0.40 and 0.38 for predicting no change", "work of separation": "an error in a change of 1.04 J/m², against a bar of 0.45 and 0.54 for predicting no change"}}, "known_limit": "Against measurements of liquid metals on crystals with a gap, this method's works of separation did worse than predicting no change. They are those of ideal, clean faces, and can be many times the measured ones, above all on diamond, SiC and nitrides.", "warnings": ["Nothing tests how far the two crystals would react in time, or whether this interface could be grown. Other faces, endings or oxygen contents can give very different values."], "substrate": {"formula": "ScAlO3", "space_group": "Pnma", "lattice_lengths_A": [5.224, 7.183, 4.926], "face": "(001)", "cells_in_the_ending": 1, "outer_planes_before_relaxing": "O₂, O at 0.4 Å, Sc₂Al₂ at 0.9 Å, O at 1.5 Å", "on_the_relaxed_bare_face": "each element's outermost atom lies at a depth of 0.0 Å for O, 0.7 Å for Sc and 0.9 Å for Al", "hse06_gap_eV": 6.54, "r2scan_rvv10_gap_without_spin_orbit_coupling_eV": 5.15, "spin_orbit_coupling_included": false, "bare_ionisation_energy_eV": 7.71, "bare_electron_affinity_eV": 1.18}, "film": {"formula": "Cu2GeTe3", "space_group": "Imm2", "lattice_lengths_A": [4.28, 12.592, 5.886], "face": "(010)", "cells_in_the_ending": 1, "outer_planes_before_relaxing": "CuTe, GeTe at 2.2 Å", "on_the_relaxed_bare_face": "each element's outermost atom lies at a depth of 0.0 Å for Te, 0.7 Å for Cu and 2.2 Å for Ge", "note": "The lattice lengths are the unstrained crystal's, and the bare levels the strained film's.", "bare_work_function_eV": 4.63}, "fit": "3 cells of Cu₂GeTe₃(010) on 2 of ScAlO₃(001), with [10-1] along [010], in 75.0 Å² and 196 atoms; the film is strained by +1.3% and −1.9% in the plane and +0.3% along its normal", "values": {"electron_barrier_eV": 3.19, "hole_barrier_eV": 3.35, "work_of_separation_J_per_m2": 0.49, "shortest_distance_across_A": 1.98, "interface_dipole_eV": 0.27}, "standard_errors": {}, "definitions": {"electron_barrier_eV": "The substrate's conduction edge less the Fermi level.", "hole_barrier_eV": "The Fermi level less the substrate's valence edge.", "work_of_separation_J_per_m2": "The energy to part the interface into two relaxed slabs, with the film still strained.", "shortest_distance_across_A": "The shortest distance between an atom of the substrate and one of the film.", "interface_dipole_eV": "How far joining raises the film's levels against the substrate's, from where a common vacuum level puts them."}, "search": ["the learned potential PET-MAD, with D3's dispersion, relaxed 32 placings, and has a work of separation of 0.52 J/m² for this one", "ScAlO₃ ends, before relaxing and in one cell of its face, in O₂, O at 0.4 Å, Sc₂Al₂ at 0.9 Å, O at 1.5 Å", "Cu₂GeTe₃ ends, before relaxing and in one cell of its face, in CuTe, GeTe at 2.2 Å"], "other_endings": [], "bonding": "shortest distance across 1.98 Å (Cu–O, the film's atom first); contacts within 1.17 times their covalent radii and 0.7 Å of both atoms' shortest: Cu–O 4.0 per nm² at 1.98–2.06 Å, Te–Sc 2.7 per nm² at 2.96–3.09 Å", "structure": {"cell_A": [[0.0, 7.183, 0.0], [-10.447, 0.0, 0.0], [0.0, 0.0, 44.8]], "symbols": "O O O Sc Al Al Sc O O O O O O Sc Al Al Sc O O O O O O Sc Al Al Sc O O O O O O Sc Al Al Sc O O O O O O Sc Al Al Sc O O O O O O Sc Al Al Sc O O O O O O Sc Al Al Sc O O O O O O Sc Al Al Sc O O O O O O Sc Al Al Sc O O O O O O Sc Al Al Sc O O O O O O Sc Al Al Sc O O O O O O Sc Al Al Sc O O O O O O Sc Al Al Sc O O O O O O Sc Al Al Sc O O O O O O Sc Al Al Sc O O O O O O Sc Al Al Sc O O O Te Cu Ge Te Cu Te Te Cu Ge Te Cu Te Te Cu Ge Te Cu Te Te Cu Ge Te Cu Te Te Cu Ge Te Cu Te Te Cu Ge Te Cu Te", "substrate_atoms": 160, "positions_from_the_learned_potential_A": [[-4.37, 3.78, 6.63], [-4.38, 7.0, 6.63], [-2.78, 1.8, 6.93], [-0.11, 5.39, 7.3], [-2.73, 0.04, 7.48], [-2.73, 3.55, 7.48], [-4.88, 1.79, 7.36], [-2.25, 5.39, 7.5], [-1.07, 3.15, 8.37], [-1.07, 0.44, 8.37], [-3.59, 3.23, 9.06], [-3.6, 0.36, 9.06], [-4.98, 5.39, 9.3], [-2.24, 1.8, 9.76], [-5.24, 0.01, 9.89], [-5.24, 3.58, 9.89], [-3.0, 5.39, 10.07], [-0.23, 1.8, 10.49], [-1.58, 4.05, 10.86], [-1.58, 6.72, 10.86], [-4.21, 4.05, 11.43], [-4.21, 6.72, 11.43], [-2.84, 1.8, 11.78], [-0.36, 5.39, 12.26], [-2.61, 0.0, 12.37], [-2.61, 3.59, 12.37], [-4.86, 1.8, 12.47], [-2.39, 5.39, 12.95], [-1.02, 3.16, 13.31], [-1.02, 0.43, 13.31], [-3.63, 3.16, 13.89], [-3.63, 0.43, 13.89], [-5.0, 5.39, 14.25], [-2.25, 1.8, 14.73], [-5.22, 0.0, 14.83], [-5.22, 3.59, 14.83], [-2.98, 5.39, 14.94], [-0.22, 1.8, 15.42], [-1.59, 4.03, 15.77], [-1.59, 6.75, 15.77], [-4.21, 4.03, 16.35], [-4.21, 6.75, 16.35], [-2.84, 1.8, 16.71], [-0.36, 5.39, 17.19], [-2.61, 0.0, 17.29], [-2.61, 3.59, 17.29], [-4.86, 1.8, 17.4], [-2.39, 5.39, 17.88], [-1.02, 3.16, 18.24], [-1.02, 0.43, 18.24], [-3.63, 3.16, 18.82], [-3.63, 0.43, 18.82], [-5.0, 5.39, 19.17], [-2.25, 1.8, 19.65], [-5.22, 0.0, 19.76], [-5.22, 3.59, 19.76], [-2.98, 5.39, 19.86], [-0.22, 1.8, 20.34], [-1.58, 4.04, 20.71], [-1.59, 6.74, 20.72], [-4.19, 4.05, 21.28], [-4.19, 6.71, 21.27], [-2.86, 1.81, 21.63], [-0.36, 5.39, 22.09], [-2.64, 0.01, 22.23], [-2.62, 3.59, 22.21], [-4.88, 1.82, 22.33], [-2.34, 5.38, 22.82], [-1.0, 3.12, 23.09], [-1.03, 0.46, 23.13], [-3.63, 3.21, 23.81], [-3.69, 0.52, 23.73], [-4.87, 5.41, 24.4], [-2.25, 1.82, 24.65], [-5.33, 0.05, 24.57], [-5.34, 3.58, 24.62], [-2.75, 5.21, 24.8], [-0.11, 1.73, 25.35], [-1.62, 3.73, 25.5], [-1.84, 6.95, 25.46], [-9.6, 3.78, 6.63], [-9.6, 7.0, 6.63], [-8.01, 1.8, 6.93], [-5.34, 5.39, 7.3], [-7.96, 0.04, 7.48], [-7.96, 3.55, 7.48], [-10.1, 1.79, 7.36], [-7.47, 5.39, 7.5], [-6.29, 3.15, 8.37], [-6.29, 0.44, 8.37], [-8.82, 3.23, 9.06], [-8.82, 0.36, 9.06], [-10.2, 5.39, 9.3], [-7.46, 1.8, 9.76], [-0.02, 0.01, 9.89], [-0.02, 3.58, 9.89], [-8.22, 5.39, 10.07], [-5.46, 1.8, 10.49], [-6.81, 4.05, 10.86], [-6.81, 6.72, 10.86], [-9.43, 4.05, 11.43], [-9.43, 6.72, 11.43], [-8.06, 1.8, 11.78], [-5.59, 5.39, 12.26], [-7.84, 0.0, 12.37], [-7.84, 3.59, 12.37], [-10.08, 1.8, 12.47], [-7.61, 5.39, 12.95], [-6.24, 3.16, 13.31], [-6.24, 0.43, 13.31], [-8.85, 3.16, 13.89], [-8.85, 0.43, 13.89], [-10.22, 5.39, 14.25], [-7.47, 1.8, 14.73], [0.0, 0.0, 14.83], [0.0, 3.59, 14.83], [-8.2, 5.39, 14.94], [-5.45, 1.8, 15.42], [-6.82, 4.03, 15.77], [-6.82, 6.75, 15.77], [-9.43, 4.03, 16.35], [-9.43, 6.75, 16.35], [-8.06, 1.8, 16.71], [-5.59, 5.39, 17.19], [-7.84, 0.0, 17.29], [-7.84, 3.59, 17.29], [-10.08, 1.8, 17.4], [-7.61, 5.39, 17.88], [-6.24, 3.16, 18.24], [-6.24, 0.43, 18.24], [-8.85, 3.16, 18.82], [-8.85, 0.43, 18.82], [-10.22, 5.39, 19.17], [-7.47, 1.8, 19.65], [0.0, 0.0, 19.76], [0.0, 3.59, 19.76], [-8.2, 5.39, 19.86], [-5.45, 1.8, 20.34], [-6.83, 4.04, 20.69], [-6.84, 6.73, 20.68], [-9.44, 4.02, 21.31], [-9.44, 6.76, 21.31], [-8.06, 1.8, 21.66], [-5.6, 5.39, 22.1], [-7.83, 0.01, 22.24], [-7.83, 3.58, 22.26], [-10.06, 1.78, 22.29], [-7.62, 5.39, 22.83], [-6.17, 3.31, 23.04], [-6.18, 0.34, 23.0], [-8.86, 3.13, 23.84], [-8.87, 0.39, 23.84], [-10.2, 5.37, 24.31], [-7.56, 1.72, 25.0], [-0.12, 0.0, 24.62], [-0.07, 3.53, 24.6], [-8.03, 5.49, 24.79], [-5.49, 1.82, 25.13], [-6.91, 3.95, 25.54], [-6.89, 6.93, 25.48], [-0.14, 2.84, 38.17], [-9.5, 4.98, 37.48], [-9.86, 1.86, 35.91], [-0.2, 6.49, 35.86], [-9.74, 5.33, 33.78], [-0.24, 2.98, 33.71], [-0.27, 6.54, 31.78], [-9.77, 1.72, 31.65], [-9.69, 5.28, 29.79], [-0.28, 2.79, 29.5], [-10.22, 1.53, 27.34], [-7.72, 2.0, 27.94], [-7.11, 5.23, 38.17], [-6.02, 0.19, 37.48], [-6.38, 4.25, 35.91], [-7.16, 1.7, 35.86], [-6.25, 0.54, 33.78], [-7.2, 5.38, 33.71], [-7.21, 1.77, 31.79], [-6.21, 4.09, 31.75], [-6.34, 0.63, 29.61], [-7.04, 5.24, 29.63], [-6.54, 4.22, 27.44], [-3.99, 4.51, 27.54], [-3.62, 0.44, 38.17], [-2.53, 2.59, 37.48], [-2.9, 6.65, 35.91], [-3.68, 4.09, 35.86], [-2.77, 2.93, 33.78], [-3.72, 0.59, 33.71], [-3.69, 4.25, 31.78], [-2.82, 6.64, 31.55], [-2.92, 3.19, 29.55], [-3.57, 0.61, 29.36], [-2.45, 6.6, 27.4], [-10.38, 6.16, 27.54]], "relaxed_positions_A": [[-4.37, 3.78, 6.63], [-4.38, 7.0, 6.63], [-2.78, 1.8, 6.93], [-0.11, 5.39, 7.3], [-2.73, 0.04, 7.48], [-2.73, 3.55, 7.48], [-4.88, 1.79, 7.36], [-2.25, 5.39, 7.5], [-1.07, 3.15, 8.37], [-1.07, 0.44, 8.37], [-3.59, 3.23, 9.06], [-3.6, 0.36, 9.06], [-4.98, 5.39, 9.3], [-2.24, 1.8, 9.76], [-5.24, 0.01, 9.89], [-5.24, 3.58, 9.89], [-3.0, 5.39, 10.07], [-0.23, 1.8, 10.49], [-1.58, 4.05, 10.86], [-1.58, 6.72, 10.86], [-4.21, 4.05, 11.43], [-4.21, 6.72, 11.43], [-2.84, 1.8, 11.78], [-0.36, 5.39, 12.26], [-2.61, 0.0, 12.37], [-2.61, 3.59, 12.37], [-4.86, 1.8, 12.47], [-2.39, 5.39, 12.95], [-1.02, 3.16, 13.31], [-1.02, 0.43, 13.31], [-3.63, 3.16, 13.89], [-3.63, 0.43, 13.89], [-5.0, 5.39, 14.25], [-2.25, 1.8, 14.73], [-5.22, 0.0, 14.83], [-5.22, 3.59, 14.83], [-2.98, 5.39, 14.94], [-0.22, 1.8, 15.42], [-1.59, 4.03, 15.77], [-1.59, 6.75, 15.77], [-4.21, 4.03, 16.35], [-4.21, 6.75, 16.35], [-2.84, 1.8, 16.71], [-0.36, 5.39, 17.19], [-2.61, 0.0, 17.29], [-2.61, 3.59, 17.29], [-4.86, 1.8, 17.4], [-2.39, 5.39, 17.88], [-1.02, 3.16, 18.24], [-1.02, 0.43, 18.24], [-3.63, 3.16, 18.82], [-3.63, 0.43, 18.82], [-5.0, 5.39, 19.17], [-2.25, 1.8, 19.65], [-5.22, 0.0, 19.76], [-5.22, 3.59, 19.76], [-2.98, 5.39, 19.86], [-0.22, 1.8, 20.34], [-1.59, 4.04, 20.69], [-1.59, 6.74, 20.7], [-4.19, 4.05, 21.27], [-4.18, 6.71, 21.26], [-2.86, 1.8, 21.62], [-0.37, 5.39, 22.1], [-2.64, 0.01, 22.23], [-2.61, 3.58, 22.21], [-4.87, 1.82, 22.34], [-2.34, 5.38, 22.81], [-1.0, 3.12, 23.07], [-1.02, 0.44, 23.11], [-3.63, 3.21, 23.8], [-3.69, 0.51, 23.73], [-4.88, 5.42, 24.35], [-2.25, 1.82, 24.67], [-5.33, 0.05, 24.55], [-5.35, 3.59, 24.6], [-2.77, 5.21, 24.8], [-0.13, 1.74, 25.31], [-1.63, 3.72, 25.46], [-1.84, 6.96, 25.45], [-9.6, 3.78, 6.63], [-9.6, 7.0, 6.63], [-8.01, 1.8, 6.93], [-5.34, 5.39, 7.3], [-7.96, 0.04, 7.48], [-7.96, 3.55, 7.48], [-10.1, 1.79, 7.36], [-7.47, 5.39, 7.5], [-6.29, 3.15, 8.37], [-6.29, 0.44, 8.37], [-8.82, 3.23, 9.06], [-8.82, 0.36, 9.06], [-10.2, 5.39, 9.3], [-7.46, 1.8, 9.76], [-0.02, 0.01, 9.89], [-0.02, 3.58, 9.89], [-8.22, 5.39, 10.07], [-5.46, 1.8, 10.49], [-6.81, 4.05, 10.86], [-6.81, 6.72, 10.86], [-9.43, 4.05, 11.43], [-9.43, 6.72, 11.43], [-8.06, 1.8, 11.78], [-5.59, 5.39, 12.26], [-7.84, 0.0, 12.37], [-7.84, 3.59, 12.37], [-10.08, 1.8, 12.47], [-7.61, 5.39, 12.95], [-6.24, 3.16, 13.31], [-6.24, 0.43, 13.31], [-8.85, 3.16, 13.89], [-8.85, 0.43, 13.89], [-10.22, 5.39, 14.25], [-7.47, 1.8, 14.73], [0.0, 0.0, 14.83], [0.0, 3.59, 14.83], [-8.2, 5.39, 14.94], [-5.45, 1.8, 15.42], [-6.82, 4.03, 15.77], [-6.82, 6.75, 15.77], [-9.43, 4.03, 16.35], [-9.43, 6.75, 16.35], [-8.06, 1.8, 16.71], [-5.59, 5.39, 17.19], [-7.84, 0.0, 17.29], [-7.84, 3.59, 17.29], [-10.08, 1.8, 17.4], [-7.61, 5.39, 17.88], [-6.24, 3.16, 18.24], [-6.24, 0.43, 18.24], [-8.85, 3.16, 18.82], [-8.85, 0.43, 18.82], [-10.22, 5.39, 19.17], [-7.47, 1.8, 19.65], [0.0, 0.0, 19.76], [0.0, 3.59, 19.76], [-8.2, 5.39, 19.86], [-5.45, 1.8, 20.34], [-6.84, 4.04, 20.68], [-6.84, 6.74, 20.67], [-9.43, 4.03, 21.3], [-9.44, 6.76, 21.31], [-8.06, 1.8, 21.65], [-5.6, 5.39, 22.11], [-7.83, 0.01, 22.24], [-7.84, 3.58, 22.26], [-10.06, 1.77, 22.3], [-7.61, 5.39, 22.82], [-6.17, 3.31, 23.01], [-6.18, 0.34, 22.98], [-8.87, 3.13, 23.83], [-8.87, 0.39, 23.83], [-10.2, 5.37, 24.29], [-7.55, 1.73, 25.0], [-0.13, -0.0, 24.61], [-0.08, 3.53, 24.59], [-8.04, 5.49, 24.8], [-5.48, 1.83, 25.1], [-6.92, 3.95, 25.5], [-6.89, 6.95, 25.47], [-0.13, 2.85, 38.16], [-9.49, 4.99, 37.46], [-9.85, 1.87, 35.9], [-0.18, 6.5, 35.84], [-9.72, 5.34, 33.77], [-0.22, 2.99, 33.69], [-0.26, 6.56, 31.78], [-9.73, 1.72, 31.67], [-9.7, 5.25, 29.81], [-0.27, 2.74, 29.5], [-10.21, 1.51, 27.31], [-7.7, 1.98, 27.95], [-7.09, 5.24, 38.16], [-6.0, 0.21, 37.46], [-6.37, 4.27, 35.9], [-7.15, 1.71, 35.84], [-6.24, 0.55, 33.77], [-7.19, 5.39, 33.69], [-7.18, 1.79, 31.8], [-6.21, 4.13, 31.73], [-6.35, 0.6, 29.64], [-7.05, 5.2, 29.61], [-6.5, 4.15, 27.42], [-3.99, 4.5, 27.55], [-3.61, 0.46, 38.16], [-2.52, 2.6, 37.46], [-2.88, 6.66, 35.9], [-3.67, 4.11, 35.84], [-2.76, 2.94, 33.77], [-3.71, 0.6, 33.69], [-3.69, 4.25, 31.79], [-2.82, 6.63, 31.56], [-2.92, 3.17, 29.57], [-3.58, 0.59, 29.38], [-2.46, 6.61, 27.38], [-10.39, 6.14, 27.54]], "largest_force_eV_per_A": 0.014}, "run_times": ["structure search with the learned potential PET-MAD and D3 (196 atoms): 381 s on 16 vCPUs (AMD EPYC).", "r²SCAN+rVV10 potentials and edges of a bulk crystal in our DFT code (20 atoms): 5 s on 16 vCPUs (AMD EPYC).", "HSE06 band edges of a bulk crystal in our DFT code (20 atoms): 11 s on 16 vCPUs (AMD EPYC).", "r²SCAN+rVV10 relaxation of a slab in our DFT code, 3 runs (36 to 196 atoms): 32 to 604 s each on 16 vCPUs (Intel Xeon).", "r²SCAN+rVV10 single point of a slab in our DFT code (196 atoms): 501 s on 60 vCPUs (Intel Xeon).", "r²SCAN+rVV10 single point of a slab in our DFT code, 2 runs (36 to 160 atoms): 83 to 219 s each on 16 vCPUs (AMD EPYC, Intel Xeon)."]}